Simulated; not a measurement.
{"formula": "Ba4GdPd3O12", "space_group": "C2/m", "property": "plasma frequency and Fermi velocity", "method": {"name": "r²SCAN", "program": "The DFT code and BoltzTraP2 26.3.1", "known_error": "In our tests on 28 metals, its plasma frequencies missed the measured ones by 13% in the median and were mostly too high, most of all in the magnets Fe and FeSn, at 1.7 and 2.6 times the measured."}, "notes": ["BoltzTraP2 interpolated the bands from 1398 irreducible k-points. The sums over the Fermi surface are at 300 K, without spin–orbit coupling. The plasma frequency is Drude's, unscreened. All electrons are taken to have one mean free path λ, which isn't calculated. Correlations that make electrons heavier are left out.", "These are the figures of the magnetic order that is given, and can change much with that order.", "The remaining notes are on the crystal's structure and ground state.", "Without a U, r²SCAN can turn an insulating oxide or halide with moments into a metal.", "r²SCAN can choose the wrong magnetic order in a metal."], "caution": "The crystal's structure or ground state is in some doubt; see the notes after the results.", "structure": {"cell": {"a": 10.178, "b": 5.858, "c": 10.835, "beta": 112.49}, "sites": [["Ba", "4i", 0.1301, 0, 0.3804], ["Ba", "4i", 0.2756, 0, 0.8581], ["Gd", "2a", 0, 0, 0], ["Pd", "2d", 0, 0.5, 0.5], ["Pd", "4i", 0.4294, 0, 0.2368], ["O", "4i", 0.2366, 0, 0.1001], ["O", "4i", 0.378, 0, 0.6076], ["O", "8j", 0.0117, 0.2592, 0.8555], ["O", "8j", 0.1144, 0.2751, 0.6402]], "relaxed_in": "r²SCAN", "starting_structure": "a guess, made by putting other elements into another crystal's structure, and relaxing or resizing it with learned potentials"}, "values": {"plasma_frequency_eV": 0.67, "rms_fermi_velocity_1e5_m_per_s": 0.85, "resistivity_times_mean_free_path_1e-16_ohm_m2": 101, "lowest_plasma_frequency_eV": 0.53, "highest_plasma_frequency_eV": 0.81, "resistivity_times_mean_free_path_along_best_axis_1e-16_ohm_m2": 69.7, "resistivity_times_mean_free_path_along_worst_axis_1e-16_ohm_m2": 143, "spin_polarisation_of_current_percent": 98}, "ground_state": {"method": "r²SCAN", "program": "dft", "energy_above_hull_meV_per_atom": 4, "magnetic_order": "ferromagnetic"}, "notes_on_the_results": {"notes": ["The plasma frequency is 0.81 eV at 11° from the normal to the ab plane, 0.62 at 11° from a and 0.53 along b, with a root mean square of 0.67.", "The resistivity times λ is 69.7 × 10⁻¹⁶ Ω m² at 8° from the normal to the ab plane, 119 at 8° from a and 143 along b, with a harmonic mean of 101.", "The mean plasma frequency is 0.66 eV for the majority spin and 0.06 eV for the minority spin, which add in squares. In these sums the two spins have 0.35 and 0.01 states per eV and atom, with root-mean-square velocities of 0.85 and 0.56 × 10⁵ m/s. With one relaxation time, the current's spin polarisation is 98%, in favour of the majority spin.", "The remaining notes are on the crystal's structure and ground state.", "The ground state's Fermi level lies about 0.2 eV below a gap of about 2.0 eV, with 1 hole between them for every 20 atoms. A functional without exact exchange, or a high symmetry, can spread out a carrier that the real crystal traps."]}, "run_times": {"this_property": ["r²SCAN single point with band energies, 11 runs (20 atoms, 480 k-points, spin-polarised): from 53 s (bands at 69 k-points) to 3.3 min (bands at 350 k-points) on 16 vCPUs, summing to 18 min.", "BoltzTraP2, band interpolation and Boltzmann transport, 4 runs (20 atoms, 11 bands): from 4 s (69 irreducible k-points) to 9 s (1,398 irreducible k-points) on 4 vCPUs (AMD EPYC), summing to 22 s.", "Together these used 4.9 vCPU-hours."]}}